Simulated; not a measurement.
{"series": "Adsorption of the hydrides of group 15 on Si₀.₅Ge₀.₅(100)-(2×1), with one H on each dimer atom", "what_changes": "the element", "about": "These values are gathered from the members' own records, and the series may have further members that aren't given here. A pair of members is compared in the methods that have both. The methods disagree on it if two put it in opposite orders, each by more than any stated margin, and it's otherwise too close to tell if one is within that margin. Signs are counted likewise. A percentage is null where the mean size is within the margin. Agreement between methods doesn't show that they're right.", "quantities": [{"quantity": "adsorption energy, in eV", "methods_and_checks": ["Plane-wave PAW DFT, with one adsorbate in a periodic slab's cell. A learned potential proposed the poses, r²SCAN+rVV10 relaxed the best, and the other functionals took its lowest structure, which they relaxed again on metals and left as it was elsewhere, so another form may be lower in them. Each value is for the lowest structure found in which the adsorbate stays whole, counted from the clean slab and the free adsorbate, and is negative for binding. A member that reacted in every start, or in effect in its lowest structure, is missing. Reactions weren't searched for and no barrier was calculated, so a member with no remark on a lower product may be only metastable too. Members can also differ in their cell, as each one's coverage shows, and unlike surfaces in their slab's thickness and in how fully they're ended."], "members": [{"member": "NH3", "note": "0.8 per nm²; no bond to the surface; its class is unchecked against measurements", "r²SCAN+rVV10": -0.27, "rev-vdW-DF2": -0.25, "RPBE-D3": -0.24, "HSE06-D3": -0.28, "ωB97M-V": -0.32}, {"member": "PH3", "note": "0.8 per nm²; no bond to the surface; its class is unchecked against measurements", "r²SCAN+rVV10": -0.23, "rev-vdW-DF2": -0.22, "RPBE-D3": -0.2, "HSE06-D3": -0.34, "ωB97M-V": -0.31}, {"member": "AsH3", "note": "0.8 per nm²; no bond to the surface; its class is unchecked against measurements", "r²SCAN+rVV10": -0.2, "rev-vdW-DF2": -0.2, "RPBE-D3": -0.22, "HSE06-D3": -0.33, "ωB97M-V": -0.26}], "agreement": {"margin": 0.05, "all methods": {"on_each_member's_sign": {"agree": 3, "disagree": 0}, "on_each_pair's_order": {"agree": 0, "disagree": 0, "too_close_to_tell": 3}}, "rev-vdW-DF2 against r²SCAN+rVV10": {"on_each_member's_sign": {"agree": 3, "disagree": 0}, "on_each_pair's_order": {"agree": 0, "disagree": 0, "too_close_to_tell": 3}, "mean_difference": 0.01, "mean_absolute_difference_as_percent_of_the_mean_size": 4.3, "mean_absolute_difference_in_changes_between_members_as_percent_of_their_mean_size": null}, "RPBE-D3 against r²SCAN+rVV10": {"on_each_member's_sign": {"agree": 3, "disagree": 0}, "on_each_pair's_order": {"agree": 0, "disagree": 0, "too_close_to_tell": 3}, "mean_difference": 0.0133, "mean_absolute_difference_as_percent_of_the_mean_size": 11.4, "mean_absolute_difference_in_changes_between_members_as_percent_of_their_mean_size": null}, "HSE06-D3 against r²SCAN+rVV10": {"on_each_member's_sign": {"agree": 3, "disagree": 0}, "on_each_pair's_order": {"agree": 0, "disagree": 0, "too_close_to_tell": 3}, "mean_difference": -0.0833, "mean_absolute_difference_as_percent_of_the_mean_size": 35.7, "mean_absolute_difference_in_changes_between_members_as_percent_of_their_mean_size": null}, "ωB97M-V against r²SCAN+rVV10": {"on_each_member's_sign": {"agree": 3, "disagree": 0}, "on_each_pair's_order": {"agree": 1, "disagree": 0, "too_close_to_tell": 2}, "mean_difference": -0.0633, "mean_absolute_difference_as_percent_of_the_mean_size": 27.1, "mean_absolute_difference_in_changes_between_members_as_percent_of_their_mean_size": null}}}]}